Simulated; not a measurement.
{"formula": "Ca2AsBr", "space_group": "C2/c", "property": "Bader charges", "method": {"name": "r²SCAN+rVV10, with Bader's analysis of the density", "program": "our DFT code", "known_error": "In our tests on over 100 crystals, our DFT code's and VASP's mean charges of an element differed by 0.01 e in the median, and by about 0.3 e at most, in perchlorates, where our DFT code's match a calculation with all the electrons."}, "notes": ["A Bader charge is not an oxidation state: in a salt it's usually smaller, and in an alloy it also counts how the atoms share the space.", "Our own script averages the atoms' charges, and gives any maximum of the density on a bond between two like atoms of a non-metal or metalloid to those atoms.", "The remaining notes are on the crystal's structure and ground state.", "The gap in r²SCAN+rVV10 is typically 20 to 30% too narrow, by our tests."], "values": {"mean_charges_e": {"Ca": 1.46, "As": -2.03, "Br": -0.89}, "mean_basin_volumes_Å3": {"Ca": 14.6, "As": 42.4, "Br": 38.0}}, "structure": {"cell": {"a": 8.496, "b": 16.811, "c": 7.428, "beta": 124.27}, "sites": [["Ca", "8f", 0.2055, 0.0632, 0.2176], ["Ca", "8f", 0.2331, 0.1882, 0.7175], ["As", "4e", 0, 0.194, 0.25], ["As", "4e", 0, 0.9316, 0.25], ["Br", "4e", 0, 0.4442, 0.25], ["Br", "4e", 0, 0.6801, 0.25]], "relaxed_in": "r²SCAN+rVV10", "starting_structure": "a guess, made by putting other elements into another crystal's structure, and relaxing or resizing it with learned potentials"}, "ground_state": {"method": "r²SCAN+rVV10", "program": "our DFT code", "energy_above_hull_meV_per_atom": 0, "magnetic_order": "none"}, "run_times": {"this_property": ["Our DFT code, r²SCAN+rVV10 single point with Bader charges (16 atoms, 96 k-points): 11 s on 16 vCPUs (Intel Xeon)."]}}